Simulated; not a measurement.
{"formula": "Sc3RhO", "space_group": "I4/mcm", "property": "magnetic ground state among collinear orders", "method": {"name": "r²SCAN", "program": "dft", "known_error": "On metals with no moment on V to Ni or in an f shell in our tests, it told rightly whether a magnet has a net moment or is an antiferromagnet in 4 of 7, gave moments to 7 of 18 that have no magnetic order, and made weak magnets' moments several times too large. Its competing phases and elements may have used any of our builds. Put on one zero, their energies agreed within 0.13 meV per atom in nine of ten, but about one magnetic run in fifty ended in another state."}, "notes": ["The moments are spins alone, and a site's is that within a sphere whose radius is about 0.4 of its atom's shortest bond.", "A label such as Sc1 counts that element's sites, in the structure's order.", "The polarisation is averaged over about 0.1 eV."], "caution": "Some of these results are doubtful; see the notes after them.", "structure": {"cell": {"a": 6.074, "c": 8.723}, "sites": [["Sc", "4a", 0, 0, 0.25], ["Sc", "8h", 0.1887, 0.6887, 0], ["Rh", "4b", 0, 0.5, 0.25], ["O", "4c", 0, 0, 0]], "relaxed_in": "r²SCAN", "starting_structure": "a guess, made by putting other elements into another crystal's structure, and relaxing or resizing it with learned potentials"}, "values": {"magnetic_order": "ferromagnetic", "kind_of_order_is_decided_in_this_method": true, "net_moment_μB_per_formula_unit": 0.98, "magnetisation_T": 0.14, "site_moments_μB": {"Sc1": 0.1, "Sc2": 0.13}, "spin_polarisation_at_fermi_level_percent": 8, "list_of_orders": [{"order": "parallel spins", "energy_meV_per_magnetic_atom": 0}, {"order": "no moments", "energy_meV_per_magnetic_atom": 8.4}]}, "ground_state": {"method": "r²SCAN", "program": "dft", "energy_above_hull_meV_per_atom": 26}, "notes_on_the_results": {"notes": ["By their coarse meshes of k-points, the list's energies can be several meV off.", "The pairs that O bridges at over 140° are Sc–O–Sc at 4.36 Å (180°) and 4.42 Å (180°). DFT often gives a metal weak moments that the real one lacks, so this one's may not be real.", "This is the lowest state found from seven collinear starts. The list's distances and energies, per Sc, are from rougher runs with fewer k-points, on the structure relaxed from parallel spins. With the full k-points, and relaxed only where that promised a gain, the best other state lies 7.8 meV per Sc higher."]}}